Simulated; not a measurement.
{"material": "P3₁21 Te(10-10) on P2₁/c Bi₂O₃(010)", "family": "junctions of semiconductors and insulators", "design": {"substrate": "Bi2O3", "film": "Te", "fit": 1}, "method": "One abrupt interface between two stoichiometric slabs in vacuum, at 0 K, with the film strained to the substrate. Indices are on the axes of each space group's standard setting. Each crystal was relaxed beforehand in r²SCAN+rVV10 in VASP. The learned potential PET-MAD ranked its faces and endings, and with D3 chose the arrangement, and but for magnetic metals and some other magnets set the film's thinning and inner displacements and each slab's far face, which DFT holds as they are. r²SCAN+rVV10 in our DFT code (PAW, 480 eV, dipole correction) relaxed up to 6 Å on each side of the interface, and the same atoms of each slab alone, for up to three pairs of endings. The values are those of the pair with the highest work of separation less the cost of its two cuts, which is the potential's less what the bare slabs gain in DFT. A further search with PET-MAD and D3 then tried the film's other turns and mirror images, with the endings that had ranked first. The best placing of each was relaxed in the same way. They're ranked against single points of the first search's leading pair on that build, whose relaxed bare substrate they use where they share it. Another orientation is ranked by its joined cell's energy, as far as that holds with and without the change in the bare film's. A lead of under 0.05 J/m² counts as a tie, or under 0.2 where a cell has rearranged. Band edges are those of the unstrained bulk crystals in HSE06, plus any spin–orbit shift, lined up by the atoms' potentials in each slab's middle, and followed to the interface along any field there. The spin–orbit shifts of Bi₂O₃ and Te are HSE06's own, on that build. They're how far the whole zone's edges move, against the mean potential, when the coupling is turned on.", "check_against_measurements": {"summary": "The valence offsets were compared with published measurements on 103 pairs, whatever face was measured, and the conduction offsets on 40, many of them derived from measured gaps. They were 0.91 and 0.93 eV off (root mean square). Half of the valence offsets were within 0.38 eV, but 19 missed by over 1 eV, and the worst by 3.9 eV. Sorted afterwards, those with a face that is said to be made neutral by a partly filled plane, or with a warning of a field, did no better than predicting no change, and those with a gap of over 6 eV were about 1.2 eV off. The work and the dipole are unchecked. About a fifth of the library was added after this comparison: most of its magnets, ordered alloys and semimetals, every crystal of over 24 atoms, and those with Pr, Nd or a noble gas.", "properties": {"valence offset": {"bar": "missed, with a mean error in a change of 0.92 eV, against a bar of 0.35 and 1.76 for predicting no change", "least_change_taken_as_resolved": "0.95 eV"}, "conduction offset": {"bar": "missed, with a mean error in a change of 0.70 eV, against a bar of 0.35 and 1.42 for predicting no change", "least_change_taken_as_resolved": "0.95 eV"}}}, "warnings": ["Nothing tests how far the two crystals would react in time, or whether this interface could be grown. Other faces, endings or oxygen contents can give very different values."], "caution": "Some of these results are doubtful; see the notes after them.", "substrate": {"formula": "Bi2O3", "space_group": "P2_1/c", "lattice_lengths_A": [5.869, 8.058, 7.445], "face": "(010)", "cells_in_the_ending": 1, "outer_planes_before_relaxing": "BiO, BiO₂ at 1.3 Å, BiO₂ at 2.0 Å", "on_the_relaxed_bare_face": "each element's outermost atom lies at a depth of 0.0 Å for O and 0.1 Å for Bi", "hse06_gap_eV": 2.94, "r2scan_rvv10_gap_without_spin_orbit_coupling_eV": 2.6, "spin_orbit_coupling_included": true, "bare_ionisation_energy_eV": 5.7, "bare_electron_affinity_eV": 2.76}, "film": {"formula": "Te", "space_group": "P3_121", "lattice_lengths_A": [4.467, 4.467, 5.95], "face": "(10-10)", "cells_in_the_ending": 1, "outer_planes_before_relaxing": "Te, Te at 1.0 Å, Te at 2.1 Å", "note": "The lattice lengths are the unstrained crystal's, and the bare levels the strained film's.", "hse06_gap_eV": 0.36, "r2scan_rvv10_gap_without_spin_orbit_coupling_eV": 0.35, "spin_orbit_coupling_included": true, "bare_ionisation_energy_eV": 4.64, "bare_electron_affinity_eV": 4.28}, "fit": "3 cells of Te(10-10) on 2 of Bi₂O₃(010), with [0001] along [100], in 80.6 Å² and 154 atoms; the film is strained by +2.6% and −1.4% in the plane and +0.2% along its normal", "values": {"valence_offset_eV": 1.63, "conduction_offset_eV": -0.95, "work_of_separation_J_per_m2": 0.33, "shortest_distance_across_A": 2.37, "interface_dipole_eV": 0.57, "alignment": "straddling (type I), with the lower conduction edge in Te and the higher valence edge in Te"}, "standard_errors": {"work_of_separation_J_per_m2": 0.02, "valence_offset_eV": 0.01, "conduction_offset_eV": 0.01, "interface_dipole_eV": 0.02, "shortest_distance_across_A": 0.02}, "definitions": {"valence_offset_eV": "The film's valence edge less the substrate's.", "conduction_offset_eV": "The film's conduction edge less the substrate's.", "work_of_separation_J_per_m2": "The energy to part the interface into two relaxed slabs, with the film still strained.", "shortest_distance_across_A": "The shortest distance between an atom of the substrate and one of the film.", "interface_dipole_eV": "How far joining raises the film's levels against the substrate's, from where a common vacuum level puts them.", "standard_errors": "Rough allowances for tied endings, a field in a slab, charge in r²SCAN's bands or a semimetal's gap on the k-mesh. They aren't statistical, and leave out the method's own error."}, "search": ["the learned potential PET-MAD, with D3's dispersion, relaxed 32 placings in its first search and 32 more in its further one, and has a work of separation of 0.33 J/m² for the reported placing", "Bi₂O₃ ends, before relaxing and in one cell of its face, in BiO, BiO₂ at 1.3 Å, BiO₂ at 2.0 Å", "Te ends, before relaxing and in one cell of its face, in Te, Te at 1.0 Å, Te at 2.1 Å", "Te is chiral, and the search may have laid it in either hand"], "other_endings": ["in the same functional, on the earlier build, with the film mirrored or reversed, which ranks 0.03 J/m² behind: valence offset +1.65 eV, conduction offset −0.93 eV, dipole +0.61 eV and work of separation 0.29 J/m², with Te–O nearest across (its joined cell's furthest atom, of Te, moved 0.33 Å)"], "bonding": "shortest distance across 2.37 Å (Te–O, the film's atom first); contacts within 1.17 times their covalent radii and 0.7 Å of both atoms' shortest: Te–O 1.2 per nm² at 2.37 Å", "structure": {"cell_A": [[5.869, 0.0, 0.0], [-0.127, 13.738, 0.0], [0.0, 0.0, 56.0]], "symbols": "O Bi O Bi O O Bi O Bi O O Bi O Bi O O Bi O Bi O O Bi O Bi O O Bi O Bi O O Bi O Bi O O Bi O Bi O O Bi O Bi O O Bi O Bi O O Bi O Bi O O Bi O Bi O O Bi O Bi O O Bi O Bi O O Bi O Bi O O Bi O Bi O O Bi O Bi O O Bi O Bi O O Bi O Bi O O Bi O Bi O Te Te Te Te Te Te Te Te Te Te Te Te Te Te Te Te Te Te Te Te Te Te Te Te Te Te Te Te Te Te Te Te Te Te Te Te Te Te Te Te Te Te Te Te Te Te Te Te Te Te Te Te Te Te", "substrate_atoms": 100, "positions_from_the_learned_potential_A": [[0.53, 4.81, 6.58], [2.36, 5.8, 6.64], [3.38, 4.24, 7.63], [3.43, 1.82, 7.77], [1.5, 0.03, 7.92], [1.58, 6.76, 8.38], [5.34, 4.85, 8.41], [5.31, 2.51, 8.52], [0.52, 0.86, 9.59], [2.51, 2.02, 9.64], [3.86, 5.47, 10.59], [1.96, 4.39, 10.69], [0.96, 6.01, 11.79], [3.81, 1.53, 11.81], [0.05, 3.36, 11.92], [2.82, 3.51, 12.43], [4.93, 5.33, 12.55], [1.91, 0.86, 12.56], [0.92, 2.51, 13.68], [4.84, 1.42, 13.8], [0.41, 4.86, 14.59], [2.35, 5.94, 14.7], [3.35, 4.29, 15.82], [3.49, 1.9, 15.84], [1.38, 0.08, 15.95], [1.49, 6.79, 16.46], [5.25, 4.97, 16.58], [5.39, 2.58, 16.59], [0.52, 0.93, 17.71], [2.47, 2.01, 17.83], [3.9, 5.45, 18.61], [1.96, 4.36, 18.73], [0.96, 6.01, 19.85], [3.81, 1.53, 19.86], [0.05, 3.36, 19.98], [2.82, 3.51, 20.49], [4.92, 5.34, 20.59], [1.91, 0.85, 20.62], [0.91, 2.49, 21.72], [4.83, 1.45, 21.86], [0.4, 4.82, 22.78], [2.38, 5.98, 22.84], [3.44, 4.31, 23.93], [3.44, 2.01, 23.94], [1.31, 0.09, 23.95], [1.38, 6.82, 24.5], [5.34, 5.06, 24.67], [5.38, 2.57, 24.75], [0.39, 0.91, 25.7], [2.37, 1.91, 25.86], [3.4, 11.68, 6.58], [5.23, 12.67, 6.64], [0.39, 11.11, 7.63], [0.43, 8.69, 7.77], [4.37, 6.9, 7.92], [4.45, 13.62, 8.38], [2.34, 11.72, 8.41], [2.31, 9.38, 8.52], [3.39, 7.73, 9.59], [5.38, 8.89, 9.64], [0.86, 12.34, 10.59], [4.83, 11.26, 10.69], [3.83, 12.88, 11.79], [0.82, 8.4, 11.81], [2.92, 10.22, 11.92], [5.69, 10.38, 12.43], [1.93, 12.2, 12.55], [4.78, 7.73, 12.56], [3.79, 9.38, 13.68], [1.84, 8.29, 13.8], [3.28, 11.73, 14.59], [5.22, 12.81, 14.7], [0.35, 11.16, 15.82], [0.49, 8.77, 15.84], [4.26, 6.95, 15.95], [4.36, 13.66, 16.46], [2.25, 11.84, 16.58], [2.4, 9.44, 16.59], [3.39, 7.8, 17.71], [5.34, 8.88, 17.83], [0.9, 12.32, 18.61], [4.83, 11.23, 18.73], [3.83, 12.88, 19.85], [0.82, 8.4, 19.86], [2.92, 10.22, 19.98], [5.69, 10.38, 20.49], [1.92, 12.2, 20.58], [4.79, 7.71, 20.63], [3.78, 9.34, 21.72], [1.89, 8.24, 21.81], [3.26, 11.72, 22.74], [5.24, 12.84, 22.76], [0.41, 11.21, 23.83], [0.42, 8.85, 23.97], [4.2, 6.93, 24.05], [4.3, 13.69, 24.47], [2.29, 11.87, 24.6], [2.39, 9.51, 24.63], [3.39, 8.0, 25.78], [5.27, 8.94, 25.83], [5.44, 7.72, 49.42], [1.55, 9.42, 48.51], [3.5, 7.67, 47.38], [5.47, 10.0, 45.51], [1.58, 7.22, 44.5], [3.5, 10.01, 43.47], [5.48, 7.71, 41.66], [1.56, 9.51, 40.62], [3.52, 7.72, 39.6], [5.46, 10.0, 37.78], [1.58, 7.22, 36.74], [3.5, 10.01, 35.72], [5.48, 7.71, 33.91], [1.56, 9.51, 32.87], [3.54, 7.78, 31.85], [5.65, 10.26, 29.82], [1.51, 7.15, 28.91], [3.79, 10.75, 27.78], [5.48, 3.14, 49.42], [1.59, 4.84, 48.51], [3.54, 3.09, 47.38], [5.51, 5.42, 45.51], [1.62, 2.64, 44.5], [3.55, 5.43, 43.47], [5.53, 3.13, 41.66], [1.6, 4.93, 40.62], [3.57, 3.14, 39.6], [5.5, 5.42, 37.78], [1.62, 2.64, 36.74], [3.55, 5.43, 35.72], [5.53, 3.13, 33.91], [1.6, 4.93, 32.87], [3.57, 3.12, 31.82], [5.49, 5.42, 30.14], [1.36, 2.74, 29.03], [3.46, 5.28, 28.17], [5.4, 12.3, 49.42], [1.63, 0.26, 48.51], [3.45, 12.25, 47.38], [5.55, 0.84, 45.51], [1.54, 11.8, 44.5], [3.59, 0.85, 43.47], [5.44, 12.29, 41.66], [1.64, 0.35, 40.62], [3.48, 12.3, 39.6], [5.55, 0.84, 37.78], [1.54, 11.8, 36.74], [3.59, 0.85, 35.72], [5.44, 12.29, 33.91], [1.64, 0.35, 32.87], [3.47, 12.31, 31.87], [5.34, 0.86, 29.96], [1.65, 12.21, 28.85], [3.43, 1.29, 27.75]], "relaxed_positions_A": [[0.53, 4.81, 6.58], [2.36, 5.8, 6.64], [3.38, 4.24, 7.63], [3.43, 1.82, 7.77], [1.5, 0.03, 7.92], [1.58, 6.76, 8.38], [5.34, 4.85, 8.41], [5.31, 2.51, 8.52], [0.52, 0.86, 9.59], [2.51, 2.02, 9.64], [3.86, 5.47, 10.59], [1.96, 4.39, 10.69], [0.96, 6.01, 11.79], [3.81, 1.53, 11.81], [0.05, 3.36, 11.92], [2.82, 3.51, 12.43], [4.93, 5.33, 12.55], [1.91, 0.86, 12.56], [0.92, 2.51, 13.68], [4.84, 1.42, 13.8], [0.41, 4.86, 14.59], [2.35, 5.94, 14.7], [3.35, 4.29, 15.82], [3.49, 1.9, 15.84], [1.38, 0.08, 15.95], [1.49, 6.79, 16.46], [5.25, 4.97, 16.58], [5.39, 2.58, 16.59], [0.52, 0.93, 17.71], [2.47, 2.01, 17.83], [3.9, 5.45, 18.61], [1.96, 4.36, 18.73], [0.96, 6.01, 19.85], [3.81, 1.53, 19.86], [0.05, 3.36, 19.98], [2.82, 3.51, 20.49], [4.92, 5.33, 20.58], [1.91, 0.86, 20.6], [0.9, 2.48, 21.73], [4.84, 1.44, 21.83], [0.38, 4.82, 22.76], [2.37, 5.97, 22.81], [3.43, 4.33, 23.92], [3.43, 2.01, 23.92], [1.3, 0.09, 23.93], [1.39, 6.83, 24.46], [5.33, 5.05, 24.65], [5.38, 2.58, 24.71], [0.41, 0.95, 25.69], [2.36, 1.94, 25.81], [3.4, 11.68, 6.58], [5.23, 12.67, 6.64], [0.39, 11.11, 7.63], [0.43, 8.69, 7.77], [4.37, 6.9, 7.92], [4.45, 13.62, 8.38], [2.34, 11.72, 8.41], [2.31, 9.38, 8.52], [3.39, 7.73, 9.59], [5.38, 8.89, 9.64], [0.86, 12.34, 10.59], [4.83, 11.26, 10.69], [3.83, 12.88, 11.79], [0.82, 8.4, 11.81], [2.92, 10.22, 11.92], [5.69, 10.38, 12.43], [1.93, 12.2, 12.55], [4.78, 7.73, 12.56], [3.79, 9.38, 13.68], [1.84, 8.29, 13.8], [3.28, 11.73, 14.59], [5.22, 12.81, 14.7], [0.35, 11.16, 15.82], [0.49, 8.77, 15.84], [4.26, 6.95, 15.95], [4.36, 13.66, 16.46], [2.25, 11.84, 16.58], [2.4, 9.44, 16.59], [3.39, 7.8, 17.71], [5.34, 8.88, 17.83], [0.9, 12.32, 18.61], [4.83, 11.23, 18.73], [3.83, 12.88, 19.85], [0.82, 8.4, 19.86], [2.92, 10.22, 19.98], [5.69, 10.38, 20.49], [1.92, 12.2, 20.58], [4.78, 7.72, 20.61], [3.77, 9.34, 21.73], [1.89, 8.24, 21.8], [3.25, 11.71, 22.74], [5.23, 12.84, 22.76], [0.39, 11.22, 23.86], [0.41, 8.86, 23.95], [4.2, 6.94, 23.99], [4.29, 13.71, 24.46], [2.29, 11.88, 24.61], [2.37, 9.51, 24.63], [3.36, 7.95, 25.73], [5.25, 8.9, 25.8], [5.51, 7.81, 49.41], [1.62, 9.51, 48.5], [3.57, 7.76, 47.37], [5.54, 10.09, 45.5], [1.65, 7.31, 44.48], [3.58, 10.1, 43.46], [5.56, 7.8, 41.65], [1.63, 9.6, 40.61], [3.6, 7.81, 39.58], [5.53, 10.09, 37.77], [1.65, 7.31, 36.73], [3.58, 10.1, 35.71], [5.56, 7.8, 33.9], [1.63, 9.6, 32.86], [3.6, 7.85, 31.84], [5.64, 10.26, 29.88], [1.6, 7.22, 28.98], [3.76, 10.65, 27.84], [5.55, 3.23, 49.41], [1.66, 4.93, 48.5], [3.61, 3.18, 47.37], [5.58, 5.51, 45.5], [1.7, 2.73, 44.48], [3.62, 5.52, 43.46], [5.6, 3.22, 41.65], [1.67, 5.02, 40.61], [3.64, 3.23, 39.58], [5.58, 5.51, 37.77], [1.7, 2.73, 36.73], [3.62, 5.52, 35.71], [5.6, 3.22, 33.9], [1.67, 5.02, 32.86], [3.64, 3.2, 31.83], [5.56, 5.49, 30.18], [1.45, 2.81, 29.06], [3.54, 5.34, 28.2], [5.47, 12.39, 49.41], [1.71, 0.35, 48.5], [3.53, 12.34, 47.37], [5.62, 0.93, 45.5], [1.61, 11.89, 44.48], [3.66, 0.94, 43.46], [5.51, 12.38, 41.65], [1.72, 0.44, 40.61], [3.56, 12.39, 39.58], [5.62, 0.93, 37.77], [1.61, 11.89, 36.73], [3.66, 0.94, 35.71], [5.51, 12.38, 33.9], [1.72, 0.44, 32.86], [3.54, 12.4, 31.86], [5.4, 0.94, 29.98], [1.65, 12.16, 28.9], [3.51, 1.34, 27.8]], "largest_force_eV_per_A": 0.019}, "notes_on_the_results": {"warnings": ["Another arrangement ties with the reported one, so its values could have come first.", "The comparison with measurements was made on an earlier build than this pair's runs, and wasn't repeated on theirs.", "The comparison with measurements had no search of the whole zone, and took every spin–orbit shift from r²SCAN, so it doesn't test how the edges of Bi₂O₃ and Te are found here."]}, "run_times": ["structure search with the learned potential PET-MAD and D3 (154 atoms): 391 s on 16 vCPUs (AMD EPYC).", "r²SCAN+rVV10 potentials and edges of a bulk crystal in our DFT code, 2 runs (3 to 20 atoms): 4 to 8 s each on 16 vCPUs (AMD EPYC).", "HSE06 band edges of a bulk crystal in our DFT code (20 atoms): 19 s on 60 vCPUs (Intel Xeon).", "HSE06 band edges of a bulk crystal in our DFT code (3 atoms): 7 s on 16 vCPUs (AMD EPYC).", "r²SCAN+rVV10 relaxation of a slab in our DFT code, 3 runs (54 to 154 atoms): 97 to 1,339 s each on 16 vCPUs (AMD EPYC, Intel Xeon).", "r²SCAN+rVV10 single point of a slab in our DFT code, 3 runs (54 to 154 atoms): 26 to 366 s each on 16 vCPUs (AMD EPYC, Intel Xeon).", "structure search with the learned potential PET-MAD and D3 (154 atoms): 382 s on 16 vCPUs (AMD EPYC).", "r²SCAN+rVV10 single point of a slab in our DFT code, 3 runs (100 to 154 atoms): 68 to 580 s each on 16 vCPUs (AMD EPYC, Intel Xeon).", "r²SCAN+rVV10 single point of a slab in our DFT code, 2 runs (54 atoms): 60 to 61 s each on 8 vCPUs (AMD EPYC, Intel Xeon).", "potentials and band edges of a bulk crystal in our DFT code, in r²SCAN+rVV10, 2 runs (3 to 20 atoms): 6 to 8 s each on 16 vCPUs (AMD EPYC, Intel Xeon).", "r²SCAN+rVV10 relaxation of a slab in our DFT code (154 atoms): 322 s on 32 vCPUs (AMD EPYC).", "r²SCAN+rVV10 relaxation of a slab in our DFT code (54 atoms): 205 s on 16 vCPUs (Intel Xeon).", "HSE06 band edges of Bi₂O₃, at listed points and over the zone, in our DFT code (20 atoms): 18 s on 16 vCPUs (AMD EPYC).", "HSE06 band edges of Bi₂O₃ over the zone, without and with spin–orbit coupling, each started from r²SCAN, in our DFT code (20 atoms): 169 s on 16 vCPUs (Intel Xeon).", "HSE06 band edges of Te, at listed points and over the zone, in our DFT code (3 atoms): 18 s on 16 vCPUs (AMD EPYC).", "HSE06 band edges of Te over the zone, without and with spin–orbit coupling, each started from r²SCAN, in our DFT code (3 atoms): 130 s on 16 vCPUs (Intel Xeon)."]}